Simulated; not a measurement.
{"material": "I-42m Zr₃GeO₈(001) on Pnma Ca₂Sn(100)", "family": "junctions of semiconductors and insulators", "design": {"substrate": "Ca2Sn", "film": "Zr3GeO8", "fit": 1}, "method": "One abrupt interface between two stoichiometric slabs in vacuum, at 0 K, with the film strained to the substrate. Indices are on the axes of each space group's standard setting. Each crystal was relaxed beforehand in r²SCAN+rVV10 in VASP. The learned potential PET-MAD ranked its faces and endings, and with D3 chose the arrangement, and but for magnetic metals and some other magnets set the film's thinning and inner displacements and each slab's far face, which DFT holds as they are. r²SCAN+rVV10 in our DFT code (PAW, 480 eV, dipole correction) relaxed up to 6 Å on each side of the interface, and the same atoms of each slab alone, for up to three pairs of endings. The values are those of the pair with the highest work of separation less the cost of its two cuts, which is the potential's less what the bare slabs gain in DFT. Band edges are those of the unstrained bulk crystals in HSE06, plus any spin–orbit shift from r²SCAN in VASP, lined up by the atoms' potentials in each slab's middle, and followed to the interface along any field there.", "check_against_measurements": {"summary": "The valence offsets were compared with published measurements on 103 pairs, whatever face was measured, and the conduction offsets on 40, many of them derived from measured gaps. They were 0.91 and 0.93 eV off (root mean square). Half of the valence offsets were within 0.38 eV, but 19 missed by over 1 eV, and the worst by 3.9 eV. Sorted afterwards, those with a face that is said to be made neutral by a partly filled plane, or with a warning of a field, did no better than predicting no change, and those with a gap of over 6 eV were about 1.2 eV off. The work and the dipole are unchecked. About a fifth of the library was added after this comparison: most of its magnets, ordered alloys and semimetals, every crystal of over 24 atoms, and those with Pr, Nd or a noble gas.", "properties": {"valence offset": {"bar": "missed, with a mean error in a change of 0.92 eV, against a bar of 0.35 and 1.76 for predicting no change", "least_change_taken_as_resolved": "0.95 eV"}, "conduction offset": {"bar": "missed, with a mean error in a change of 0.70 eV, against a bar of 0.35 and 1.42 for predicting no change", "least_change_taken_as_resolved": "0.95 eV"}}}, "known_limit": "Our DFT code often warns that a k-mesh, which is shifted off Γ, lacks the crystal's symmetry. For 107 bulk crystals with that warning, the HSE06 gaps were within 0.1 eV of VASP's. Its effect on the slabs is untested.", "warnings": ["Nothing tests how far the two crystals would react in time, or whether this interface could be grown. Other faces, endings or oxygen contents can give very different values."], "caution": "Some of these results are doubtful; see the notes after them.", "substrate": {"formula": "Ca2Sn", "space_group": "Pnma", "lattice_lengths_A": [7.907, 5.04, 9.531], "face": "(100)", "cells_in_the_ending": 1, "outer_planes_before_relaxing": "Ca, Ca at 1.1 Å, Sn₂ at 1.8 Å, Ca at 2.5 Å", "on_the_relaxed_bare_face": "each element's outermost atom lies at a depth of 0.0 Å for Ca and 1.1 Å for Sn", "hse06_gap_eV": 0.38, "r2scan_rvv10_gap_without_spin_orbit_coupling_eV": 0.31, "spin_orbit_coupling_included": true, "bare_ionisation_energy_eV": 2.44, "bare_electron_affinity_eV": 2.06}, "film": {"formula": "Zr3GeO8", "space_group": "I-42m", "lattice_lengths_A": [5.009, 5.009, 10.454], "face": "(001)", "cells_in_the_ending": 1, "outer_planes_before_relaxing": "O₂, ZrGe at 0.9 Å, O₂ at 1.9 Å, O₂ at 2.6 Å", "on_the_relaxed_bare_face": "each element's outermost atom lies at a depth of 0.0 Å for O, 0.7 Å for Ge and 1.0 Å for Zr", "note": "The lattice lengths are the unstrained crystal's, and the bare levels the strained film's.", "hse06_gap_eV": 5.72, "r2scan_rvv10_gap_without_spin_orbit_coupling_eV": 4.58, "spin_orbit_coupling_included": true, "bare_ionisation_energy_eV": 8.67, "bare_electron_affinity_eV": 2.96}, "fit": "2 cells of Zr₃GeO₈(001) on 1 of Ca₂Sn(100), with [010] along [010], in 48.0 Å² and 132 atoms; the film is strained by +0.6% and −4.9% in the plane and +2.0% along its normal", "values": {"valence_offset_eV": -4.18, "conduction_offset_eV": 1.16, "work_of_separation_J_per_m2": 1.68, "shortest_distance_across_A": 2.2, "interface_dipole_eV": 2.05, "alignment": "straddling (type I), with the lower conduction edge in Ca₂Sn and the higher valence edge in Ca₂Sn"}, "standard_errors": {}, "definitions": {"valence_offset_eV": "The film's valence edge less the substrate's.", "conduction_offset_eV": "The film's conduction edge less the substrate's.", "work_of_separation_J_per_m2": "The energy to part the interface into two relaxed slabs, with the film still strained.", "shortest_distance_across_A": "The shortest distance between an atom of the substrate and one of the film.", "interface_dipole_eV": "How far joining raises the film's levels against the substrate's, from where a common vacuum level puts them."}, "search": ["the learned potential PET-MAD, with D3's dispersion, relaxed 32 placings of 2 pairs of endings, and has a work of separation of 1.85 J/m² for this one", "Ca₂Sn ends, before relaxing and in one cell of its face, in Ca, Ca at 1.1 Å, Sn₂ at 1.8 Å, Ca at 2.5 Å", "Zr₃GeO₈ ends, before relaxing and in one cell of its face, in O₂, ZrGe at 0.9 Å, O₂ at 1.9 Å, O₂ at 2.6 Å"], "other_endings": ["in the same DFT with Zr₃GeO₈ ending in O₂, Zr₂ at 1.0 Å, O₂ at 1.9 Å, O₂ at 2.6 Å, which ranks 0.67 J/m² behind: valence offset −5.44 eV, conduction offset −0.10 eV, dipole +0.92 eV and work of separation 1.02 J/m², with a bare ionisation energy of 8.80 eV for Zr₃GeO₈ and O–Ca nearest across (its joined cell's furthest atom, of Zr, moved 0.79 Å; less sure, for charge in r²SCAN's own bands)"], "bonding": "shortest distance across 2.20 Å (O–Ca, the film's atom first); contacts within 1.17 times their covalent radii and 0.7 Å of both atoms' shortest: O–Ca 10.4 per nm² at 2.20–2.48 Å", "structure": {"cell_A": [[5.04, 0.0, 0.0], [0.0, 9.531, 0.0], [0.0, 0.0, 60.48]], "symbols": "Ca Ca Sn Sn Ca Ca Ca Ca Sn Sn Ca Ca Ca Ca Sn Sn Ca Ca Ca Ca Sn Sn Ca Ca Ca Ca Sn Sn Ca Ca Ca Ca Sn Sn Ca Ca O O Zr Zr O O O O Zr Ge O O O O Zr Zr O O O O Zr Ge O O O O Zr Zr O O O O Zr Ge O O O O Zr Zr O O O O Zr Ge O O O O Zr Zr O O O O Zr Ge O O O O Zr Zr O O O O Zr Ge O O O O Zr Zr O O O O Zr Ge O O O O Zr Zr O O O O Zr Ge O O", "substrate_atoms": 36, "positions_from_the_learned_potential_A": [[1.26, 7.79, 7.63], [1.26, 4.0, 8.12], [3.78, 5.95, 8.76], [1.26, 1.11, 9.18], [3.78, 9.01, 9.87], [3.79, 3.03, 10.76], [1.26, 6.54, 11.22], [1.26, 0.69, 12.32], [3.78, 8.49, 13.02], [1.26, 3.72, 13.03], [3.78, 5.44, 13.76], [3.78, 1.75, 14.82], [1.26, 7.78, 15.18], [1.26, 4.09, 16.24], [3.78, 5.81, 16.98], [1.26, 1.04, 16.98], [3.78, 8.85, 17.71], [3.78, 3.01, 18.78], [1.26, 6.52, 19.14], [1.26, 0.68, 20.2], [3.78, 8.49, 20.93], [1.26, 3.72, 20.94], [3.78, 5.44, 21.67], [3.78, 1.75, 22.73], [1.26, 7.78, 23.09], [1.26, 4.09, 24.15], [3.78, 5.81, 24.88], [1.26, 1.04, 24.89], [3.78, 8.82, 25.54], [3.79, 2.94, 26.71], [1.25, 6.2, 27.25], [1.24, 0.21, 28.09], [3.76, 7.95, 28.51], [1.27, 3.27, 28.64], [3.83, 5.29, 30.41], [3.7, 1.47, 30.57], [4.81, 2.09, 52.85], [2.49, 9.1, 52.85], [3.65, 0.83, 51.8], [1.13, 3.21, 51.91], [2.12, 1.81, 50.93], [0.14, 9.38, 50.93], [4.7, 2.14, 50.11], [2.6, 9.05, 50.11], [1.13, 0.83, 49.2], [3.65, 3.21, 49.18], [4.71, 9.03, 48.26], [2.59, 2.16, 48.25], [2.11, 9.41, 47.49], [0.15, 1.78, 47.49], [1.13, 3.21, 46.47], [3.65, 0.83, 46.58], [4.62, 8.92, 45.56], [2.66, 2.26, 45.55], [2.18, 9.32, 44.81], [0.06, 1.87, 44.81], [3.65, 3.21, 43.86], [1.13, 0.83, 43.86], [2.18, 1.87, 42.92], [0.07, 9.32, 42.91], [4.63, 2.26, 42.17], [2.67, 8.93, 42.16], [3.65, 0.83, 41.14], [1.13, 3.21, 41.25], [2.1, 1.78, 40.23], [0.14, 9.4, 40.22], [4.7, 2.17, 39.48], [2.58, 9.01, 39.48], [1.13, 0.83, 38.53], [3.65, 3.21, 38.53], [4.63, 9.1, 37.6], [2.67, 2.06, 37.64], [2.05, 9.35, 36.75], [0.18, 1.87, 36.8], [0.94, 3.31, 35.62], [3.64, 0.87, 36.03], [4.59, 9.01, 34.9], [2.47, 2.14, 34.95], [2.03, 9.16, 33.86], [4.99, 1.93, 34.06], [3.35, 3.16, 33.31], [0.95, 0.81, 33.12], [2.11, 1.75, 32.19], [4.75, 9.51, 32.13], [4.81, 6.86, 52.85], [2.49, 4.33, 52.85], [3.65, 5.59, 51.8], [1.13, 7.98, 51.91], [2.12, 6.58, 50.93], [0.14, 4.61, 50.93], [4.7, 6.91, 50.11], [2.6, 4.28, 50.11], [1.13, 5.59, 49.2], [3.65, 7.98, 49.18], [4.71, 4.27, 48.26], [2.59, 6.92, 48.25], [2.11, 4.64, 47.49], [0.15, 6.55, 47.49], [1.13, 7.98, 46.47], [3.65, 5.6, 46.58], [4.62, 4.16, 45.56], [2.66, 7.02, 45.55], [2.18, 4.55, 44.81], [0.06, 6.63, 44.81], [3.65, 7.98, 43.86], [1.13, 5.59, 43.86], [2.18, 6.64, 42.92], [0.07, 4.55, 42.91], [4.63, 7.03, 42.17], [2.67, 4.17, 42.16], [3.65, 5.6, 41.14], [1.13, 7.98, 41.25], [2.1, 6.54, 40.23], [0.14, 4.64, 40.22], [4.7, 6.93, 39.48], [2.58, 4.25, 39.48], [1.13, 5.59, 38.53], [3.65, 7.98, 38.53], [4.64, 4.31, 37.56], [2.64, 6.86, 37.61], [2.02, 4.56, 36.78], [0.21, 6.59, 36.74], [1.15, 7.96, 35.6], [3.6, 5.62, 36.09], [4.39, 4.29, 34.79], [2.81, 6.98, 34.88], [1.83, 4.44, 33.76], [0.36, 6.89, 33.72], [3.72, 7.97, 33.24], [1.16, 5.7, 32.52], [2.85, 6.55, 32.11], [4.07, 3.43, 31.53]], "relaxed_positions_A": [[1.26, 7.79, 7.63], [1.26, 4.0, 8.12], [3.78, 5.95, 8.76], [1.26, 1.11, 9.18], [3.78, 9.01, 9.87], [3.79, 3.03, 10.76], [1.26, 6.54, 11.22], [1.26, 0.69, 12.32], [3.78, 8.49, 13.02], [1.26, 3.72, 13.03], [3.78, 5.44, 13.76], [3.78, 1.75, 14.82], [1.26, 7.78, 15.18], [1.26, 4.09, 16.24], [3.78, 5.81, 16.98], [1.26, 1.04, 16.98], [3.78, 8.85, 17.71], [3.78, 3.01, 18.78], [1.26, 6.52, 19.14], [1.26, 0.68, 20.2], [3.78, 8.49, 20.93], [1.26, 3.72, 20.94], [3.78, 5.44, 21.67], [3.78, 1.75, 22.73], [1.26, 7.78, 23.09], [1.26, 4.09, 24.15], [3.78, 5.81, 24.88], [1.26, 1.04, 24.89], [3.78, 8.8, 25.55], [3.8, 2.95, 26.7], [1.25, 6.26, 27.26], [1.24, 0.23, 28.06], [3.76, 8.01, 28.56], [1.28, 3.32, 28.61], [3.88, 5.31, 30.34], [3.69, 1.52, 30.47], [4.79, 2.1, 52.82], [2.47, 9.11, 52.82], [3.64, 0.83, 51.78], [1.12, 3.22, 51.89], [2.11, 1.82, 50.91], [0.12, 9.38, 50.91], [4.68, 2.15, 50.08], [2.59, 9.05, 50.08], [1.11, 0.83, 49.17], [3.63, 3.22, 49.16], [4.7, 9.04, 48.23], [2.57, 2.16, 48.23], [2.09, 9.41, 47.47], [0.13, 1.79, 47.47], [1.11, 3.22, 46.44], [3.63, 0.84, 46.56], [4.61, 8.93, 45.54], [2.65, 2.26, 45.53], [2.17, 9.32, 44.78], [0.05, 1.87, 44.79], [3.63, 3.22, 43.84], [1.11, 0.83, 43.84], [2.17, 1.88, 42.89], [0.06, 9.32, 42.89], [4.61, 2.27, 42.14], [2.65, 8.94, 42.14], [3.63, 0.84, 41.12], [1.11, 3.22, 41.23], [2.09, 1.78, 40.21], [0.13, 9.41, 40.2], [4.69, 2.17, 39.45], [2.57, 9.02, 39.46], [1.11, 0.83, 38.51], [3.63, 3.22, 38.51], [4.62, 9.1, 37.6], [2.65, 2.07, 37.63], [2.04, 9.35, 36.74], [0.16, 1.88, 36.79], [0.96, 3.3, 35.6], [3.63, 0.86, 36.01], [4.58, 9.01, 34.89], [2.48, 2.14, 34.94], [2.02, 9.17, 33.85], [5.01, 1.94, 34.05], [3.37, 3.17, 33.28], [0.96, 0.82, 33.07], [2.13, 1.77, 32.18], [4.74, 9.53, 32.13], [4.79, 6.86, 52.82], [2.47, 4.34, 52.82], [3.64, 5.6, 51.78], [1.12, 7.98, 51.89], [2.11, 6.58, 50.91], [0.12, 4.62, 50.91], [4.68, 6.91, 50.08], [2.59, 4.29, 50.08], [1.11, 5.6, 49.17], [3.63, 7.98, 49.16], [4.7, 4.27, 48.23], [2.57, 6.93, 48.23], [2.09, 4.65, 47.47], [0.13, 6.55, 47.47], [1.11, 7.99, 46.44], [3.63, 5.6, 46.56], [4.61, 4.16, 45.54], [2.65, 7.03, 45.53], [2.17, 4.56, 44.78], [0.05, 6.64, 44.79], [3.63, 7.98, 43.84], [1.11, 5.6, 43.84], [2.17, 6.65, 42.89], [0.06, 4.56, 42.89], [4.61, 7.03, 42.14], [2.65, 4.17, 42.14], [3.63, 5.6, 41.12], [1.11, 7.99, 41.23], [2.09, 6.55, 40.21], [0.13, 4.64, 40.2], [4.69, 6.94, 39.45], [2.57, 4.25, 39.46], [1.11, 5.6, 38.51], [3.63, 7.98, 38.51], [4.62, 4.33, 37.57], [2.62, 6.86, 37.61], [2.02, 4.57, 36.78], [0.19, 6.59, 36.73], [1.14, 7.96, 35.57], [3.59, 5.61, 36.04], [4.42, 4.3, 34.78], [2.81, 7.01, 34.88], [1.87, 4.47, 33.81], [0.36, 6.9, 33.72], [3.72, 7.98, 33.19], [1.18, 5.69, 32.53], [2.86, 6.52, 32.14], [4.05, 3.46, 31.51]], "largest_force_eV_per_A": 0.017}, "notes_on_the_results": {"warnings": ["In the slab of Zr₃GeO₈, the elements' potentials have shifted from the bulk's by amounts that differ by 0.25 eV, and their mean places its edges.", "The joined cell has next to no gap in r²SCAN, so the offsets depend on how the states there are filled.", "The joined cell has rearranged, moving an atom of O in Zr₃GeO₈ by 1.7 Å, and another search could end elsewhere.", "The crystals have begun to react or mix, and the values include that. These atoms have lost at least half of their shortest bonds to their own crystal, and are bonded to the other: 1 O of Zr₃GeO₈ (from Ge to Ca)."]}, "run_times": ["structure search with the learned potential PET-MAD and D3 (132 atoms): 463 s on 16 vCPUs (AMD EPYC).", "r²SCAN+rVV10 potentials and edges of a bulk crystal in our DFT code, 2 runs (12 atoms): 7 to 9 s each on 16 vCPUs (AMD EPYC, Intel Xeon).", "HSE06 band edges of a bulk crystal in our DFT code, 2 runs (12 atoms): 13 s each on 16 vCPUs (AMD EPYC).", "r²SCAN+rVV10 relaxation of a slab in our DFT code, 5 runs (36 to 132 atoms): 28 to 1,197 s each on 16 vCPUs (AMD EPYC, Intel Xeon).", "r²SCAN+rVV10 single point of a slab in our DFT code, 5 runs (36 to 132 atoms): 28 to 127 s each on 16 vCPUs (AMD EPYC, Intel Xeon)."]}